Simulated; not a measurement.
{"formula": "FrMgP", "space_group": "P4/nmm", "property": "Bader charges", "method": {"name": "r²SCAN+rVV10, with Bader's analysis of the density", "program": "our DFT code", "known_error": "In our tests on over 100 crystals, our DFT code's and VASP's mean charges of an element differed by 0.01 e in the median, and by about 0.3 e at most, in perchlorates, where our DFT code's match a calculation with all the electrons."}, "notes": ["A Bader charge is not an oxidation state: in a salt it's usually smaller, and in an alloy it also counts how the atoms share the space.", "Our own script averages the atoms' charges, and gives any maximum of the density on a bond between two like atoms of a non-metal or metalloid to those atoms.", "The values leave out spin–orbit coupling.", "The remaining notes are on the crystal's structure and ground state.", "Nearly all the compounds of Fr from which the hull is built are copies of like elements' compounds, so a missing competing phase is likelier than usual.", "The gap in r²SCAN+rVV10 is typically 20 to 30% too narrow, by our tests."], "structure": {"origin_choice": 2, "cell": {"a": 4.496, "c": 8.902}, "sites": [["Fr", "2c", 0.25, 0.25, 0.351], ["Mg", "2a", 0.75, 0.25, 0], ["P", "2c", 0.25, 0.25, 0.846]], "relaxed_in": "r²SCAN+rVV10", "starting_structure": "a guess, made by putting other elements into another crystal's structure, with its cell estimated from like compounds, by learned potentials and a fit to DFT's volumes"}, "values": {"mean_charges_e": {"Fr": 0.68, "Mg": 1.6, "P": -2.28}, "mean_basin_volumes_Å3": {"Fr": 41.4, "Mg": 6.7, "P": 41.9}}, "ground_state": {"method": "r²SCAN+rVV10", "program": "our DFT code", "energy_above_hull_meV_per_atom": 0, "magnetic_order": "none"}, "run_times": {"this_property": ["Our DFT code, r²SCAN+rVV10 single point with Bader charges (6 atoms, 216 k-points): 19 s on 4 vCPUs (Intel Xeon)."]}}